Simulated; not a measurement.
{"material": "amorphous Ge₂₆As₁₆Ga₁₂Se₃₄Te₁₂", "family": "chalcogenide glasses", "design": {"Ge": 26, "As": 16, "Sb": 0, "Si": 0, "Ga": 12, "chalcogens": {"Se": 74, "Te": 26}}, "nominal_atomic_percent": {"Ge": 26, "As": 16, "Ga": 12, "Se": 34.04, "Te": 11.96}, "method": "One small cell of this glass, which a learned potential quenched from the melt. r²SCAN-D3 in the DFT code relaxed the atoms without spin, in a cell whose volume the potential had set, and HSE06 was run on the result. A gap lies between a cell's highest filled and lowest empty levels at Γ. The gap without tail states leaves about four orbitals per hundred atoms out of each band. The formation energy is from the elements' crystals, with no correction. The quench is many orders of magnitude faster than any real melt's, and the glass has no hydrogen or pores, so a deposited film may be denser or lighter. This composition may crystallise or unmix when it is really melted. In tests r²SCAN-D3 lowered the potential's resting cells by 20 to 75 meV/atom, so the potential's structures are approximate.", "check_against_measurements": "None of these values has been checked against measurements.", "atoms_in_the_cell": {"As": 12, "Ga": 10, "Ge": 20, "Se": 27, "Te": 9}, "shows_crystalline_order": false, "formation_energy_ev_per_atom": -0.173, "r2scan_gap_ev": 0.753, "r2scan_gap_without_tail_states_ev": 1.38, "hse06_gap_ev": 1.088, "hse06_gap_without_tail_states_ev": 1.752, "relaxation": {"converged": true, "steps": 21, "energy_change_ev": -2.086, "largest_force_left_ev_per_angstrom": 0.045}, "structure_from_the_learned_potential": {"cubic_cell_side_angstrom": 12.997, "positions_angstrom": {"As": [[5.406, 3.38, 9.426], [11.342, 3.642, 7.77], [3.139, 3.46, 3.246], [4.739, 0.672, 6.032], [5.069, 2.133, 4.049], [8.174, 5.771, 7.37], [0.517, 1.846, 9.616], [3.142, 7.7, 3.308], [4.632, 7.038, 1.532], [11.209, 3.288, 2.369], [10.385, 5.275, 6.239], [1.161, 6.037, 12.496]], "Ga": [[11.114, 1.479, 6.496], [6.029, 10.886, 7.466], [7.141, 11.617, 0.196], [11.95, 11.822, 3.947], [6.196, 4.016, 5.353], [4.11, 4.638, 1.287], [10.073, 10.737, 0.473], [3.621, 4.261, 7.998], [11.384, 9.001, 5.118], [10.122, 10.778, 7.465]], "Ge": [[2.918, 5.569, 4.495], [3.129, 7.579, 12.655], [4.67, 0.515, 2.153], [0.571, 4.467, 7.19], [5.86, 9.674, 10.664], [2.773, 11.862, 9.888], [0.861, 2.66, 0.977], [12.301, 8.175, 2.052], [3.125, 11.865, 5.046], [12.408, 2.302, 11.862], [0.067, 9.346, 10.996], [12.905, 12.462, 8.895], [4.866, 9.048, 4.437], [7.985, 8.073, 2.491], [6.162, 5.404, 10.641], [8.339, 9.191, 10.492], [9.969, 4.117, 0.231], [9.72, 3.829, 4.303], [3.089, 11.425, 12.422], [9.918, 1.14, 1.809]], "Se": [[3.975, 9.836, 6.557], [9.888, 11.01, 5.022], [4.56, 11.134, 3.121], [8.052, 9.561, 8.015], [8.28, 10.67, 2.126], [1.699, 9.527, 0.121], [6.847, 12.482, 5.907], [7.083, 8.408, 4.761], [9.194, 1.624, 5.034], [12.93, 0.552, 5.239], [11.747, 4.601, 11.535], [0.606, 6.049, 1.821], [8.873, 11.599, 11.468], [5.228, 10.148, 12.968], [0.385, 9.822, 3.978], [5.351, 11.891, 9.596], [10.411, 7.417, 3.528], [11.693, 12.312, 1.523], [12.619, 11.741, 11.213], [10.389, 12.996, 8.398], [10.029, 1.706, 12.27], [0.612, 5.762, 5.196], [2.7, 1.265, 10.374], [1.766, 5.461, 8.965], [4.598, 5.744, 6.248], [2.548, 4.038, 12.45], [7.678, 4.838, 3.644]], "Te": [[2.211, 0.281, 1.301], [6.518, 4.54, 0.102], [2.184, 2.459, 6.729], [11.853, 8.883, 7.679], [10.945, 8.411, 12.614], [8.636, 6.115, 9.93], [7.362, 3.218, 7.625], [6.341, 1.042, 0.272], [4.352, 7.481, 10.215]]}}, "structure_relaxed_by_dft": {"cubic_cell_side_angstrom": 12.997, "positions_angstrom": {"As": [[5.297, 3.445, 9.463], [11.237, 3.747, 7.696], [2.928, 3.4, 3.065], [4.291, 0.45, 6.322], [4.511, 1.927, 4.349], [7.965, 5.609, 7.172], [0.707, 1.847, 9.952], [3.1, 7.682, 3.252], [4.807, 6.936, 1.683], [10.62, 3.623, 1.971], [10.258, 5.348, 6.167], [1.462, 5.642, 12.141]], "Ga": [[11.141, 1.611, 6.384], [6.171, 10.899, 7.524], [7.208, 11.734, 0.299], [11.791, 12.109, 3.86], [6.031, 3.708, 5.247], [4.298, 4.532, 1.223], [10.272, 10.939, 0.513], [3.526, 4.412, 8.06], [11.281, 9.201, 5.08], [10.296, 11.007, 7.389]], "Ge": [[2.823, 5.491, 4.408], [3.254, 7.29, 12.8], [4.612, 0.311, 2.421], [0.497, 4.518, 7.153], [6.163, 9.578, 10.85], [2.681, 11.432, 9.997], [0.024, 2.853, 1.704], [12.527, 8.004, 2.26], [2.777, 11.478, 5.488], [12.52, 2.436, 12.137], [0.217, 9.133, 11.083], [0.094, 12.63, 8.856], [4.896, 8.955, 4.5], [8.05, 8.174, 2.377], [6.301, 5.323, 10.696], [8.723, 9.316, 10.505], [9.95, 4.562, 12.529], [9.549, 3.922, 4.205], [3.047, 11.31, 12.506], [9.546, 1.353, 1.502]], "Se": [[4.184, 9.618, 6.736], [9.795, 11.184, 5.004], [4.079, 10.969, 3.282], [8.23, 9.711, 8.036], [8.433, 10.772, 2.136], [1.821, 9.277, 0.184], [6.564, 12.683, 6.046], [7.15, 8.425, 4.682], [9.198, 1.694, 4.941], [12.958, 0.766, 5.071], [12.053, 4.62, 11.178], [0.87, 5.297, 1.482], [8.928, 11.716, 11.552], [5.346, 10.179, 0.072], [0.144, 10.064, 3.746], [5.419, 11.591, 9.735], [10.32, 7.569, 3.522], [11.663, 12.708, 1.468], [12.895, 11.595, 11.177], [10.592, 0.168, 8.385], [10.004, 2.063, 12.047], [0.563, 5.829, 5.124], [2.86, 0.887, 10.34], [1.713, 5.836, 8.761], [4.592, 5.569, 6.101], [3.189, 3.954, 12.089], [7.361, 4.715, 3.561]], "Te": [[2.24, 0.161, 1.298], [6.827, 4.638, 0.158], [2.124, 2.544, 6.931], [11.959, 9.024, 7.583], [11.149, 8.546, 12.903], [8.668, 5.896, 9.748], [7.197, 3.08, 7.582], [6.326, 1.116, 0.686], [4.567, 7.468, 10.369]]}}, "run_times": ["a learned potential's quench at 0.5 K/ps in LAMMPS, 4 melts to a run, 4 runs (400 to 401 atoms): 5,470 to 8,622 s each on 4 vCPUs (AMD EPYC).", "a learned potential's quench of 6 small cells in LAMMPS (80 atoms): 282 s on 4 vCPUs (AMD EPYC).", "r²SCAN-D3 relaxation, 6 runs (78 to 80 atoms): 81 to 247 s each on 16 vCPUs (AMD EPYC, Intel Xeon).", "r²SCAN-D3 single point, 6 runs (78 to 80 atoms): 9 to 32 s each on 16 vCPUs (AMD EPYC, Intel Xeon).", "HSE06 single point, 6 runs (78 to 80 atoms): 25 to 83 s each on 16 vCPUs (AMD EPYC)."]}